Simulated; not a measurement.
{"title": "Ordered monolayers of R–PO(OH)₂ (R = phenyl) on bare Co(0001)", "method": "Plane-wave PAW DFT in VASP 6.6.1, at 0 K with no vibrations. rev-vdW-DF2 relaxed the structures, and r²SCAN+rVV10, optB88-vdW and BEEF-vdW are single points on those. The three vdW-DFs use VASP's recommended PAW datasets at 500 eV, and r²SCAN+rVV10 harder ones at 600 eV. The single points have real-space projectors, a dipole correction and on a metal a finer mesh of k-points than the relaxations. Smearing is Gaussian, of 0.15 eV on a metal and otherwise 0.03, and energies are extrapolated to none. At each density, rigid molecules with extended chains were packed from random starts, the learned potential PET-MAD-S with D3 relaxed and varied the best of those, and DFT relaxed the lowest few. The free molecule is the lowest of up to four conformers, with its chain extended. Further searches started with a ring lying flat on the face, and at each density also with an upright molecule beside it. That one had to stay bound to the face. The face is a ferromagnet, with collinear spins.", "known_errors": "This kind of calculation missed our marks against measured monolayers, each of which was compared at its measured density, or else at the one with the lowest energy per molecule. For 33 layers the change of work function was off by 0.5 to 0.6 eV (69 to 87%, by the functional), mostly too negative, which is about as poor as guessing one value. Only 8 of those were measured from a clean face, and there rev-vdW-DF2 was off by 0.4 eV (56%). The tilts of 22 were off by 23° (109%), mostly too large. The thicknesses of 13 were off by 18%, and the densities of 18 by 19%, both mostly too small. The energies are unchecked. A second, harder search of 55 random layers found a packing over 0.1 eV lower for 3 of them, by up to 0.3 eV (16%). It moved their changes of work function, which depend strongly on the packing, by about 0.14 eV (12%) on average, and by up to 1.6 eV. Finer k-points moved 16 layers' energies by at most 0.02 eV (0.3% on average). The layer is a perfect crystal with at most three molecules in its cell, on a flat face. So small a cell can space the heads unevenly, which overstates a layer's crowding. A real layer has disordered chains, domains and pinholes, and may rebuild the face, as thiolates do on Cu, Ag and Au by binding adatoms. The search started from the stated form of the head, with acidic protons free to move, so another form may be lower. No barrier to forming the layer, or to its falling apart, was calculated. The energies leave out the entropy that a gas loses on binding, and any solvent, so they don't by themselves say which density forms. ", "face": {"name": "bare Co(0001)", "made": "The slab was cut from the bulk crystal, with 4 atomic layers. The lowest 2 are held at the bulk's places. It keeps the lattice constants of r²SCAN+rVV10, and was relaxed again in each layer's own cell."}, "molecule": {"formula": "C₆H₇O₃P", "smiles": "OP(=O)(O)c1ccccc1", "R": "phenyl"}, "equation": "R–PO(OH)₂ → RPO₃* + H₂", "notation": "* marks what is on the face, and a negative energy is downhill from the clean face and the gas. A tilt is from the face's normal, and the thickness runs from the clean face's highest atom to each molecule's highest, both other than H, and is averaged over the cell's molecules. The change of work function is that of the vacuum level over the face, against that under the slab. The change of moment is the whole cell's spin less the clean slab's, and is uncertain by about 0.2 μB, a third of a thiolate's.", "layers": [{"molecules_per_nm²": 4.76, "area_per_molecule_Å²": 21.0, "molecules_in_the_cell": 2, "k_points": "5×8, and 4×6 in r²SCAN+rVV10", "energy_of_the_equation_per_molecule_eV": {"rev-vdW-DF2": -1.85, "r²SCAN+rVV10": -2.38, "optB88-vdW": -2.15, "BEEF-vdW": -1.26}, "energy_per_area_in_rev-vdW-DF2_eV_per_nm²": -8.8, "change_of_work_function_eV": {"rev-vdW-DF2": -1.94, "r²SCAN+rVV10": -1.99, "optB88-vdW": -1.83, "BEEF-vdW": -1.7}, "change_of_moment_per_molecule_μB": {"rev-vdW-DF2": 0.5, "r²SCAN+rVV10": 1.1, "optB88-vdW": 0.5, "BEEF-vdW": 0.5}, "work_function_of_the_clean_slab_eV": {"rev-vdW-DF2": 5.23, "r²SCAN+rVV10": 5.14, "optB88-vdW": 5.23, "BEEF-vdW": 5.14}, "tilt_of_each_tail_degrees": [0, 1], "thickness_Å": 6.9, "each_molecule's_bonds_to_the_face_Å": ["O–Co 2.04, O–Co 2.04, O–Co 2.04, O–Co 2.15, O–Co 2.15, O–Co 2.15", "O–Co 2.04, O–Co 2.04, O–Co 2.04, O–Co 2.15, O–Co 2.15, O–Co 2.16"], "packings_relaxed_with_the_potential": 80, "DFT's_other_packings_above_it_eV_per_molecule": [0.0]}, {"molecules_per_nm²": 3.81, "area_per_molecule_Å²": 26.3, "molecules_in_the_cell": 2, "k_points": "5×7, and 4×5 in r²SCAN+rVV10", "energy_of_the_equation_per_molecule_eV": {"rev-vdW-DF2": -1.6, "r²SCAN+rVV10": -1.74, "optB88-vdW": -1.84, "BEEF-vdW": -1.09}, "energy_per_area_in_rev-vdW-DF2_eV_per_nm²": -6.1, "change_of_work_function_eV": {"rev-vdW-DF2": -1.35, "r²SCAN+rVV10": -1.41, "optB88-vdW": -1.29, "BEEF-vdW": -1.11}, "change_of_moment_per_molecule_μB": {"rev-vdW-DF2": 0.2, "r²SCAN+rVV10": 0.7, "optB88-vdW": 0.2, "BEEF-vdW": 0.3}, "work_function_of_the_clean_slab_eV": {"rev-vdW-DF2": 5.23, "r²SCAN+rVV10": 5.11, "optB88-vdW": 5.24, "BEEF-vdW": 5.14}, "tilt_of_each_tail_degrees": [11, 7], "thickness_Å": 6.9, "each_molecule's_bonds_to_the_face_Å": ["O–Co 1.96, O–Co 2.00, O–Co 2.02, O–Co 2.14", "O–Co 1.97, O–Co 1.98, O–Co 2.06, O–Co 2.09"], "packings_relaxed_with_the_potential": 78, "DFT's_other_packings_above_it_eV_per_molecule": [0.0, 0.01]}, {"molecules_per_nm²": 3.17, "area_per_molecule_Å²": 31.5, "molecules_in_the_cell": 2, "k_points": "4×7, and 3×5 in r²SCAN+rVV10", "energy_of_the_equation_per_molecule_eV": {"rev-vdW-DF2": -1.65, "r²SCAN+rVV10": -1.73, "optB88-vdW": -1.69, "BEEF-vdW": -0.52}, "energy_per_area_in_rev-vdW-DF2_eV_per_nm²": -5.2, "change_of_work_function_eV": {"rev-vdW-DF2": -0.34, "r²SCAN+rVV10": -0.37, "optB88-vdW": -0.29, "BEEF-vdW": -0.13}, "change_of_moment_per_molecule_μB": {"rev-vdW-DF2": -0.5, "r²SCAN+rVV10": 0.1, "optB88-vdW": -0.5, "BEEF-vdW": -0.4}, "work_function_of_the_clean_slab_eV": {"rev-vdW-DF2": 5.23, "r²SCAN+rVV10": 5.12, "optB88-vdW": 5.24, "BEEF-vdW": 5.14}, "tilt_of_each_tail_degrees": [90, 9], "thickness_Å": 5.4, "each_molecule's_bonds_to_the_face_Å": ["O–Co 1.94, O–Co 1.98, O–Co 2.03, C–Co 2.05, C–Co 2.06, C–Co 2.07, O–Co 2.16, C–Co 2.28, C–Co 2.30, C–Co 2.43", "O–Co 1.98, O–Co 1.99, O–Co 2.02, O–Co 2.19"], "packings_relaxed_with_the_potential": 63, "DFT's_other_packings_above_it_eV_per_molecule": [0.12, 0.12], "doubts": ["Some of these results are doubtful; see the notes after them."], "notes_on_the_results": {"doubts": ["A ring has leant over, and binds the metal through its own carbons, so its values are unlike an upright layer's, which in BEEF-vdW is often the lower."]}}], "between_the_densities": {"molecules_per_nm²_with_the_lowest_energy_per_molecule": {"rev-vdW-DF2": 4.76, "r²SCAN+rVV10": 4.76, "optB88-vdW": 4.76, "BEEF-vdW": 4.76}, "one_density_is_within_0.05_eV_of_the_lowest_in_every_method": true, "energy_of_each_added_molecule_eV": {"from 3.17 to 3.81 per nm²": {"rev-vdW-DF2": -1.3, "r²SCAN+rVV10": -1.8, "optB88-vdW": -2.6, "BEEF-vdW": -4.0}, "from 3.81 to 4.76 per nm²": {"rev-vdW-DF2": -2.9, "r²SCAN+rVV10": -5.0, "optB88-vdW": -3.4, "BEEF-vdW": -1.9}}, "note": "An added molecule's energy is a small difference between two layers, which magnifies their errors several times."}, "structure_of_one_layer": {"molecules_per_nm²": 4.76, "cell_Å": [[-0.0, 8.533, 0.0], [-4.927, 0.0, 0.0], [0.0, 0.0, 30.0]], "atoms_Å": ["Co -2.46 1.42 1.00 held", "Co -1.23 0.71 3.00 held", "Co -2.46 1.43 4.99", "Co -1.17 0.80 6.91", "Co -3.69 3.56 1.00 held", "Co -2.46 2.84 3.00 held", "Co -3.72 3.58 5.03", "Co -2.57 2.86 6.91", "Co 0.00 1.42 1.00 held", "Co -3.69 0.71 3.00 held", "Co 0.03 1.44 5.03", "Co -3.65 0.62 6.91", "Co -1.23 3.56 1.00 held", "Co 0.00 2.84 3.00 held", "Co -1.23 3.53 5.03", "Co 0.00 2.85 7.53", "Co -2.46 5.69 1.00 held", "Co -1.23 4.98 3.00 held", "Co -2.43 5.71 5.03", "Co -1.19 4.88 6.91", "Co -3.69 7.82 1.00 held", "Co -2.46 7.11 3.00 held", "Co -3.69 7.79 5.03", "Co -2.46 7.11 7.53", "Co 0.00 5.69 1.00 held", "Co -3.69 4.98 3.00 held", "Co 0.00 5.69 4.99", "Co -3.63 5.07 6.91", "Co -1.23 7.82 1.00 held", "Co 0.00 7.11 3.00 held", "Co -1.26 7.84 5.03", "Co -0.11 7.13 6.90", "O -0.76 6.97 8.83", "P 0.00 5.70 9.33", "O 1.48 5.71 8.83", "O -0.72 4.40 8.84", "C 0.01 5.71 11.12", "C 0.95 4.94 11.81", "C 0.94 4.94 13.21", "C 0.00 5.71 13.90", "C -0.94 6.47 13.21", "C -0.94 6.48 11.81", "H 1.69 4.36 11.26", "H 1.68 4.35 13.75", "H 0.00 5.71 15.00", "H -1.68 7.07 13.75", "H -1.67 7.07 11.26", "O -0.98 1.45 8.84", "P -2.46 1.42 9.33", "O -3.19 0.14 8.84", "O -3.21 2.70 8.83", "C -2.46 1.42 11.12", "C -3.41 0.67 11.82", "C -3.42 0.69 13.22", "C -2.48 1.46 13.91", "C -1.54 2.22 13.20", "C -1.52 2.20 11.81", "H -4.15 0.07 11.27", "H -4.16 0.10 13.76", "H -2.49 1.48 15.00", "H -0.80 2.82 13.74", "H -0.78 2.77 11.25"]}, "run_times": ["rev-vdW-DF2 relaxation of a molecule in VASP, with the learned potential PET-MAD-S choosing the steps, 2 runs (17 atoms): 363 to 450 s each on 32 vCPUs (AMD EPYC, Intel Xeon).", "single points of a molecule in VASP, in rev-vdW-DF2, optB88-vdW, BEEF-vdW (17 atoms): 207 s on 32 vCPUs (Intel Xeon).", "single points of a molecule in VASP, in r²SCAN+rVV10 (17 atoms): 248 s on 32 vCPUs (AMD EPYC).", "rev-vdW-DF2 relaxation of a molecule in VASP, with the learned potential PET-MAD-S choosing the steps (2 atoms): 160 s on 8 vCPUs (AMD EPYC).", "single points of a molecule in VASP, in rev-vdW-DF2, optB88-vdW, BEEF-vdW (2 atoms): 206 s on 8 vCPUs (AMD EPYC).", "single points of a molecule in VASP, in r²SCAN+rVV10 (2 atoms): 183 s on 8 vCPUs (AMD EPYC).", "search over packings with the learned potential PET-MAD-S and D3, 5 runs (62 to 78 atoms): 324 to 925 s each on 32 vCPUs (AMD EPYC, Intel Xeon).", "rev-vdW-DF2 relaxation in VASP, with the learned potential PET-MAD-S choosing the steps, 7 runs (62 to 78 atoms): 3,345 to 10,387 s each on 32 vCPUs (AMD EPYC, Intel Xeon).", "rev-vdW-DF2 relaxation in VASP, with the learned potential PET-MAD-S choosing the steps, 13 runs (24 to 48 atoms): 2,000 to 9,720 s each on 16 vCPUs (AMD EPYC, Intel Xeon).", "single points in VASP, in rev-vdW-DF2, optB88-vdW, BEEF-vdW, with spin, 10 runs (24 to 78 atoms): 2,791 to 8,703 s each on 32 vCPUs (AMD EPYC, Intel Xeon).", "single points in VASP, in r²SCAN+rVV10, with spin, 6 runs (32 to 78 atoms): 8,626 to 15,022 s each on 32 vCPUs (AMD EPYC, Intel Xeon).", "search over packings with the learned potential PET-MAD-S and D3, 2 runs (39 atoms): 109 to 259 s each on 16 vCPUs (Intel Xeon)."]}